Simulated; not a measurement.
{"formula": "Y4PdS2", "space_group": "Cmcm", "property": "orbital make-up of the electronic states", "method": {"name": "r²SCAN, with Löwdin's projections of the states", "program": "our DFT code", "known_error": "In our tests on 61 crystals, our DFT code and VASP agreed within 0.05 eV on a centre and 1 point on a share nine times in ten, but another choice of orbitals often changes a share by 10 to 60% of itself, and typically moves a centre by 0.1 eV, or by 0.3 for an early metal's d and 0.7 for a metal's p."}, "notes": ["Our DFT code projects the states on free atoms' orbitals, made orthogonal by Löwdin's method, and our own script averages over energy, so counts and shares are approximate.", "A shell's centre is the mean energy of the middle 80% of its filled states, over all its element's atoms, and its marks are the means around their 10% and 90% points. Its count includes its share of the bonds, so a formally empty shell has one too.", "Energies are from the Fermi level, and states are counted down to −12 eV, or −17 for Y 4d and S 3p. A shell may have gaps between its marks, so its centre is a mean and needn't be a level. Weight in a distant band can pull a mark far out, and the centre too.", "Densities of states are of both spins, and are converged to about 5%, except beside narrow peaks and in dips. Those at the Fermi level are averaged over about 0.1 eV, so beside a steep edge they take in its tail.", "The rest of the states lies in shells that aren't named, such as most elements' outer s, or in no orbital, as between the atoms. Most metals' empty p shells aren't projected on, so their neighbours' counts and shares take in part of that weight.", "The d shell of Y is wide enough to take in part of the neighbours' states, so its weight in the filled states and at the Fermi level can be too high."], "caution": "The crystal's structure or ground state is in some doubt; see the notes after the results.", "values": {"filled_shells": {"Y 4d": {"electrons_per_atom": 2.0, "centre_eV": -2.43, "lower_mark_eV": null, "upper_mark_eV": -0.3}, "Pd 4d": {"electrons_per_atom": 9.2, "centre_eV": -3.28, "lower_mark_eV": -3.6, "upper_mark_eV": -3.0}, "S 3p": {"electrons_per_atom": 4.6, "centre_eV": -5.17, "lower_mark_eV": -6.0, "upper_mark_eV": -4.1}}, "states_at_the_fermi_level_per_eV_per_atom": 0.5, "mean_states_per_eV_per_atom_in_ranges_from_the_fermi_level": {"−1.5 to 0 eV": 0.56, "−0.3 to 0 eV": 0.54, "0 to 0.3 eV": 0.49, "0 to 1.5 eV": 0.59}, "shares_at_the_fermi_level_percent": {"Y 4d": 78, "Pd 4d": 4, "S 3p": 3, "the rest": 15}, "states_at_the_fermi_level_per_eV_per_atom_of_its_element": {"Y 4d": 0.68, "Pd 4d": 0.12, "S 3p": 0.06}}, "structure": {"cell": {"a": 3.829, "b": 12.771, "c": 13.684}, "sites": [["Y", "4a", 0, 0, 0], ["Y", "4c", 0, 0.4457, 0.25], ["Y", "8f", 0, 0.2806, 0.6234], ["Pd", "4c", 0, 0.1095, 0.25], ["S", "8f", 0, 0.3616, 0.0614]], "relaxed_in": "r²SCAN", "starting_structure": "a guess, made by putting other elements into another crystal's structure, and relaxing or resizing it with learned potentials"}, "ground_state": {"method": "r²SCAN", "program": "our DFT code", "energy_above_hull_meV_per_atom": 8, "magnetic_order": "ferromagnetic", "kind_of_order_is_decided_in_this_method": false}, "notes_on_the_results": {"notes": ["Part of Y 4d lies far down, among the s bands, which pull its lower mark down to −7.7 eV, so that isn't given as a value.", "Within 1.5 eV of the Fermi level the density of states, per eV and atom and averaged over about 0.1 eV, is highest (1.13) at −0.70 eV. It stays above half of that from −0.93 to −0.23 eV. Within 1.5 eV of the Fermi level it is lowest (0.073) at the lower end of that range.", "The remaining notes are on the crystal's structure and ground state.", "The magnetic order is undecided, since the lowest states are too close to rank with confidence. DFT often gives a metal weak moments that the real one lacks, so this one's may not be real."]}, "run_times": {"this_property": ["Our DFT code, r²SCAN single point with density of states (14 atoms, 300 k-points, 1,620-point k-mesh for the density of states, spin-polarised): 2.7 min on 16 vCPUs (AMD EPYC)."]}}